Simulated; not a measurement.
{"series": "Thermal ALD on PtSi(011) with SiH3N(CH3)2", "what_changes": "the metal's precursor", "about": "These values are gathered from the members' own records, and the series may have further members that aren't given here. A pair of members is compared in the methods that have both. The methods disagree on it if two put it in opposite orders, each by more than any stated margin, and it's otherwise too close to tell if one is within that margin. Signs are counted likewise. A percentage is null where the mean size is within the margin. Agreement between methods doesn't show that they're right.", "quantities": [{"quantity": "the lowest temperature at which the film grows, limited or not, in K", "methods_and_checks": ["Our own mean-field simulations of thermal ALD on one face of the film, every 25 °C from 50 to 650 °C, with rate constants from plane-wave DFT: rev-vdW-DF2's structures and vibrations, and each functional's single points. Doses are 10 Pa of the precursor for 2 s and 100 Pa of each co-reactant for 10 s. optB88-vdW is close kin to rev-vdW-DF2, and RPBE has no dispersion, which can give a molecule a false barrier to landing. The model has only the film's own surface and buries free carbon only where a quantity says so, so it can miss the decomposition that ends a real window. It assumes that by-products never return, so that an uphill cycle can run, that a dose of Si or B limits itself, and that just one layer of a compound film can react in a cycle, and mixes freely. It also assumes that H and a co-reactant's own species don't crowd the precursor's, though in DFT's layers they do. Many windows rest on that, so a note gives rev-vdW-DF2's value with shared crowding where it differs. Each cycle has its own list of steps, whose choice can change a carbon-bearing precursor's growth hundreds of times, and decide whether there is any. A full layer can jam, since a step's products need their whole size in it, which can give a false lack of growth. Growth can be very sensitive to those sizes: making one residue 7% smaller cut one cycle's a hundredfold, and giving fragments that differ only in H their own sizes, in place of one, moved some onsets by over 200 K, in several functionals alike. Growth counts as the film's where it's near its composition, the precursor doesn't go on depositing with its residues, and no one foreign solid stays favoured, with over one atom a nm² of its foreign elements on the face, through all the doses (in unlimited growth, the precursor's) of the last cycle, or of most of the last ones where they swing. One usually is after some dose, so a real film may be impure. Growth doesn't count as self-limited where a longer dose of the precursor, or of a co-reactant with Al or Zn, was found to raise the deposit steeply, to several layers. All four functionals put every checked deposition from a halide, a carbonyl or RuO4 too far uphill, by about half of its enthalpy's mean size, so a lack of growth, or etching, may be false even where they agree. This model missed our pass mark against published processes (70% of each outcome right, and temperatures within 50 K, better than guessing their median and 75% in order). So did an earlier version, whose cases guided its changes. It ran at its own doses, on flat faces, and is fitted to no case, but wasn't built blind to any. Growth counted, self-limited or not, at any temperature that the paper tried, unless one foreign solid stayed favoured. The figures are rev-vdW-DF2's. Its new cases are too few for a pass. Of 6 processes that grew the metal, it grew it in 3, but all of those are just old cases with one more dose. In 6 that grew an oxide or a nitride, it grew no metal, but nothing else either. For 7 precursors, its temperatures of decomposition were a mean 219 K from the published ones (42% of the absolute temperature; +162 K with its sign), or 120 K (23%; +40 K) if their carbon can become graphite, against 85 K for guessing their median. Many of the published ones are only upper bounds, and one is disputed. On the old cases, which are no test of the changes, it grew the metal in 19 of the 24 that did (RPBE in 4, and rev-vdW-DF2 in 2 if every adsorbate crowds every other), and wrongly in 3 of the 11 that didn't. It was off by 78 K (16%; +58 K) in 18 lowest reported temperatures of growth, against 47 K for guessing, and by 267 K (50%; +255 K) in 8 of decomposition, or 126 K (24%; +37 K) with graphite, against 86 K. Temperatures outside 50 to 650 °C count as those ends, and without graphite 9 of the 15 precursors didn't decompose below 650 °C. Most of the processes that grew the metal burn the ligands of Ru, Rh or Ir, and none confirms the model's growth from a chloride, or of a silicide or an aluminide. The model also missed our pass mark on published processes for Co, Cu, Ni, Pt, W and four nitrides, with no silicide or aluminide among them. They were listed beforehand, but the model was then changed after runs on closely related cycles, and a few weren't calculated. In rev-vdW-DF2 it grew the metal in 13 of 15 that did (7 if every adsorbate crowds every other, and 4 in RPBE), though two of those were only a Cu precursor's own decomposition. The count stayed at 13 until more of nitrogen's steps were added, which made it 14, but that came after these results had been seen, so the gain is no test. It grew the metal in just 2 of 12 more that had been set aside as poorer tests. It grew a conducting nitride in 2 of 10 that did, and only from 450 °C. Of 28 that gave an oxide, another nitride or nothing, it wrongly grew the conductor in 11 (4 with that crowding), and nothing in 14. With O₂ or O₃ as the only co-reactant, all 12 processes of Co, Cu, Ni and W really gave oxides, but it gave the metal in 7. It was off by a mean 122 K (23% of the absolute temperature; +89 K with its sign) in 11 lowest reported temperatures of growth, most of all on the nitrides, against 79 K for guessing their median. In 11 temperatures of decomposition, many only bounds and none on Cu or Ni, it was off by 264 K (51%; +264 K), or 135 K (26%; +84 K) with graphite, against 66 K. Those figures count as 650 °C the 2 that didn't grow below that, and the 7 that didn't decompose (1 with graphite)."], "members": [{"member": "Pt(CH2CHCH2)2", "note": "None up to 923 K in RPBE. With shared crowding, 423 K. The cycles already deposit from 723 K in RPBE (solid C), and only the favouring of that solid keeps this from counting. How much of it would form wasn't calculated. Any metal from the precursor by itself grows at this compound face's rates, though it would soon cover the face, so such growth may be false. The precursor's carbon has no sink in the model's main runs, so any that stays shuts the face, and limits the growth by assumption. A lack of deposition by the precursor alone, or a window's upper end, is therefore no sign that it's stable. In the other limit, if its carbon can also become graphite with no barrier, which may be too easy, the precursor alone first goes on depositing at 450 °C in rev-vdW-DF2. Only bare C atoms and chains become graphite, so any other fragments can jam the face, and delay that by over 100 K. At 150 °C in r²SCAN+rVV10 the cycles don't settle, but swing, and their mean is given. Such swings need the model's uniform layer, and may not be real. Near or below the simulated amounts of Si*, DFT's layers rebuild the face or react, so their saturation is unsure, and a real face may go on reacting.", "rev-vdW-DF2": 373.0, "r²SCAN+rVV10": 398.0, "optB88-vdW": 373.0}, {"member": "Pt(CH3)2(CO)2", "note": "None up to 923 K in rev-vdW-DF2, r²SCAN+rVV10, optB88-vdW and RPBE. The cycles already deposit from 548 K in rev-vdW-DF2 (solid C), 548 K in r²SCAN+rVV10 (solid C), 548 K in optB88-vdW (solid C) and 598 K in RPBE (solid C), and only the favouring of that solid keeps this from counting. How much of it would form wasn't calculated. Any metal from the precursor by itself grows at this compound face's rates, though it would soon cover the face, so such growth may be false. The precursor's carbon has no sink in the model's main runs, so any that stays shuts the face, and limits the growth by assumption. A lack of deposition by the precursor alone, or a window's upper end, is therefore no sign that it's stable. In the other limit, if its carbon can also become graphite with no barrier, which may be too easy, the precursor alone first goes on depositing at 275 °C in rev-vdW-DF2. Only bare C atoms and chains become graphite, so any other fragments can jam the face, and delay that by over 100 K. Near or below the simulated amounts of Si*, DFT's layers rebuild the face or react, so their saturation is unsure, and a real face may go on reacting."}, {"member": "Pt(CH3)2(cod)", "note": "None up to 923 K in rev-vdW-DF2, r²SCAN+rVV10, optB88-vdW and RPBE. The cycles already deposit from 873 K in rev-vdW-DF2 (solid C), 873 K in optB88-vdW (solid C) and 848 K in RPBE (solid C), and only the favouring of that solid keeps this from counting. How much of it would form wasn't calculated. Any metal from the precursor by itself grows at this compound face's rates, though it would soon cover the face, so such growth may be false. The precursor's carbon has no sink in the model's main runs, so any that stays shuts the face, and limits the growth by assumption. A lack of deposition by the precursor alone, or a window's upper end, is therefore no sign that it's stable. In the other limit, if its carbon can also become graphite with no barrier, which may be too easy, the precursor alone first goes on depositing at 550 °C in rev-vdW-DF2. Only bare C atoms and chains become graphite, so any other fragments can jam the face, and delay that by over 100 K. Near or below the simulated amounts of Si*, DFT's layers rebuild the face or react, so their saturation is unsure, and a real face may go on reacting."}, {"member": "Pt(CH3)3Cp", "note": "None up to 923 K in rev-vdW-DF2, r²SCAN+rVV10, optB88-vdW and RPBE. The precursor's carbon has no sink in the model's main runs, so any that stays shuts the face, and limits the growth by assumption. A lack of deposition by the precursor alone, or a window's upper end, is therefore no sign that it's stable. In the other limit, if its carbon can also become graphite with no barrier, which may be too easy, the precursor alone first goes on depositing at 650 °C in rev-vdW-DF2. Only bare C atoms and chains become graphite, so any other fragments can jam the face, and delay that by over 100 K. Near or below the simulated amounts of Si*, DFT's layers rebuild the face or react, so their saturation is unsure, and a real face may go on reacting."}, {"member": "Pt(MeCp)(CH3)3", "note": "None up to 923 K in rev-vdW-DF2, r²SCAN+rVV10, optB88-vdW and RPBE. Any metal from the precursor by itself grows at this compound face's rates, though it would soon cover the face, so such growth may be false. The precursor's carbon has no sink in the model's main runs, so any that stays shuts the face, and limits the growth by assumption. A lack of deposition by the precursor alone, or a window's upper end, is therefore no sign that it's stable. In the other limit, if its carbon can also become graphite with no barrier, which may be too easy, the precursor alone still stops up to 650 °C in rev-vdW-DF2. Other residues, or fragments that don't reach bare C, can still shut the face, so that is no sign of stability either. Near or below the simulated amounts of Si*, DFT's layers rebuild the face or react, so their saturation is unsure, and a real face may go on reacting."}, {"member": "Pt(PF3)4", "note": "None up to 923 K in RPBE. With shared crowding, none. The cycles already deposit from 648 K in rev-vdW-DF2 (solid C), 673 K in r²SCAN+rVV10 (solid C) and 673 K in optB88-vdW (solid C), and only the favouring of that solid keeps this from counting. How much of it would form wasn't calculated. Any metal from the precursor by itself grows at this compound face's rates, though it would soon cover the face, so such growth may be false. At 400 to 425 °C in optB88-vdW the deposit rises in step with the precursor's dose, though the precursor alone deposits almost nothing. That run has only the shared steps, and may crowd the precursor's own O, N or Si differently, so either result may be false. At 425 °C in rev-vdW-DF2 the cycles don't settle, but swing, and their mean is given. Such swings need the model's uniform layer, and may not be real. Near or below the simulated amounts of Si*, DFT's layers rebuild the face or react, so their saturation is unsure, and a real face may go on reacting.", "rev-vdW-DF2": 698.0, "r²SCAN+rVV10": 773.0, "optB88-vdW": 723.0}, {"member": "Pt(acac)2", "note": "None up to 923 K in rev-vdW-DF2, r²SCAN+rVV10, optB88-vdW and RPBE. The precursor's carbon has no sink in the model's main runs, so any that stays shuts the face, and limits the growth by assumption. A lack of deposition by the precursor alone, or a window's upper end, is therefore no sign that it's stable. In the other limit, if its carbon can also become graphite with no barrier, which may be too easy, the precursor alone still stops up to 650 °C in rev-vdW-DF2. Other residues, or fragments that don't reach bare C, can still shut the face, so that is no sign of stability either. Near or below the simulated amounts of O* and Si*, DFT's layers rebuild the face or react, so their saturation is unsure, and a real face may go on reacting."}, {"member": "PtCl2(CO)2", "note": "None up to 923 K in RPBE. The cycles already deposit from 498 K in rev-vdW-DF2 (solid SiC), 523 K in r²SCAN+rVV10 (solid SiO2) and 498 K in optB88-vdW (solid SiC), and only the favouring of that solid keeps this from counting. How much of it would form wasn't calculated. Any metal from the precursor by itself grows at this compound face's rates, though it would soon cover the face, so such growth may be false. The precursor's carbon has no sink in the model's main runs, so any that stays shuts the face, and limits the growth by assumption. A lack of deposition by the precursor alone, or a window's upper end, is therefore no sign that it's stable. In the other limit, if its carbon can also become graphite with no barrier, which may be too easy, the precursor alone first goes on depositing at 450 °C in rev-vdW-DF2. Only bare C atoms and chains become graphite, so any other fragments can jam the face, and delay that by over 100 K. In rev-vdW-DF2 at 325 to 400 °C a dose converts or removes nearly all of the main solid in the one layer within reach, so with a deeper reach it might go on. Near or below the simulated amounts of Pt* and Si*, DFT's layers rebuild the face or react, so their saturation is unsure, and a real face may go on reacting.", "rev-vdW-DF2": 573.0, "r²SCAN+rVV10": 623.0, "optB88-vdW": 598.0}, {"member": "PtF6", "note": "None up to 923 K in RPBE. With shared crowding, none. At 275 °C rev-vdW-DF2 favours solid SiC after SiH3N(CH3)2, by 0.73 eV an atom. The model keeps such atoms on top, for another dose to remove, so a real film may be less pure, or that solid. At 175 °C in r²SCAN+rVV10 the deposit's ratio of Si to Pt is over an eighth off 1, so some or all of it is another silicide or the metal, though it counts as PtSi. PtF4 or PtF5 leaves as fast as its vapour pressure in the model allows at 50 to 100 °C in rev-vdW-DF2; 150 to 225 °C in r²SCAN+rVV10; 100 to 175 °C in optB88-vdW. That rate is an upper bound, and the pressure can be several powers of ten off, so any etching, onset or end of growth there is unsure. At 175 °C in r²SCAN+rVV10 the cycles don't settle, but swing, and their mean is given. Such swings need the model's uniform layer, and may not be real. Near or below the simulated amounts of Pt*, F* and Si*, DFT's layers rebuild the face or react, so their saturation is unsure, and a real face may go on reacting.", "rev-vdW-DF2": 398.0, "r²SCAN+rVV10": 448.0, "optB88-vdW": 423.0}], "agreement": {"margin": 25.0, "all methods": {"on_each_member's_sign": {"agree": 4, "disagree": 0}, "on_each_pair's_order": {"agree": 5, "disagree": 0, "too_close_to_tell": 1}}, "r²SCAN+rVV10 against rev-vdW-DF2": {"on_each_member's_sign": {"agree": 4, "disagree": 0}, "on_each_pair's_order": {"agree": 5, "disagree": 0, "too_close_to_tell": 1}, "mean_difference": 50.0, "mean_absolute_difference_as_percent_of_the_mean_size": 9.8, "mean_absolute_difference_in_changes_between_members_as_percent_of_their_mean_size": 13.0}, "optB88-vdW against rev-vdW-DF2": {"on_each_member's_sign": {"agree": 4, "disagree": 0}, "on_each_pair's_order": {"agree": 5, "disagree": 0, "too_close_to_tell": 1}, "mean_difference": 18.8, "mean_absolute_difference_as_percent_of_the_mean_size": 3.7, "mean_absolute_difference_in_changes_between_members_as_percent_of_their_mean_size": 6.5}}}, {"quantity": "the lowest temperature at which the precursor by itself goes on depositing its metal, or a carbide, nitride, oxide or phosphide of it, in K", "methods_and_checks": ["Our own mean-field simulations of thermal ALD on one face of the film, every 25 °C from 50 to 650 °C, with rate constants from plane-wave DFT: rev-vdW-DF2's structures and vibrations, and each functional's single points. Doses are 10 Pa of the precursor for 2 s and 100 Pa of each co-reactant for 10 s. optB88-vdW is close kin to rev-vdW-DF2, and RPBE has no dispersion, which can give a molecule a false barrier to landing. The model has only the film's own surface and buries free carbon only where a quantity says so, so it can miss the decomposition that ends a real window. It assumes that by-products never return, so that an uphill cycle can run, that a dose of Si or B limits itself, and that just one layer of a compound film can react in a cycle, and mixes freely. It also assumes that H and a co-reactant's own species don't crowd the precursor's, though in DFT's layers they do. Many windows rest on that, so a note gives rev-vdW-DF2's value with shared crowding where it differs. Each cycle has its own list of steps, whose choice can change a carbon-bearing precursor's growth hundreds of times, and decide whether there is any. A full layer can jam, since a step's products need their whole size in it, which can give a false lack of growth. Growth can be very sensitive to those sizes: making one residue 7% smaller cut one cycle's a hundredfold, and giving fragments that differ only in H their own sizes, in place of one, moved some onsets by over 200 K, in several functionals alike. Growth counts as the film's where it's near its composition, the precursor doesn't go on depositing with its residues, and no one foreign solid stays favoured, with over one atom a nm² of its foreign elements on the face, through all the doses (in unlimited growth, the precursor's) of the last cycle, or of most of the last ones where they swing. One usually is after some dose, so a real film may be impure. Growth doesn't count as self-limited where a longer dose of the precursor, or of a co-reactant with Al or Zn, was found to raise the deposit steeply, to several layers. All four functionals put every checked deposition from a halide, a carbonyl or RuO4 too far uphill, by about half of its enthalpy's mean size, so a lack of growth, or etching, may be false even where they agree. This model missed our pass mark against published processes (70% of each outcome right, and temperatures within 50 K, better than guessing their median and 75% in order). So did an earlier version, whose cases guided its changes. It ran at its own doses, on flat faces, and is fitted to no case, but wasn't built blind to any. Growth counted, self-limited or not, at any temperature that the paper tried, unless one foreign solid stayed favoured. The figures are rev-vdW-DF2's. Its new cases are too few for a pass. Of 6 processes that grew the metal, it grew it in 3, but all of those are just old cases with one more dose. In 6 that grew an oxide or a nitride, it grew no metal, but nothing else either. For 7 precursors, its temperatures of decomposition were a mean 219 K from the published ones (42% of the absolute temperature; +162 K with its sign), or 120 K (23%; +40 K) if their carbon can become graphite, against 85 K for guessing their median. Many of the published ones are only upper bounds, and one is disputed. On the old cases, which are no test of the changes, it grew the metal in 19 of the 24 that did (RPBE in 4, and rev-vdW-DF2 in 2 if every adsorbate crowds every other), and wrongly in 3 of the 11 that didn't. It was off by 78 K (16%; +58 K) in 18 lowest reported temperatures of growth, against 47 K for guessing, and by 267 K (50%; +255 K) in 8 of decomposition, or 126 K (24%; +37 K) with graphite, against 86 K. Temperatures outside 50 to 650 °C count as those ends, and without graphite 9 of the 15 precursors didn't decompose below 650 °C. Most of the processes that grew the metal burn the ligands of Ru, Rh or Ir, and none confirms the model's growth from a chloride, or of a silicide or an aluminide. The model also missed our pass mark on published processes for Co, Cu, Ni, Pt, W and four nitrides, with no silicide or aluminide among them. They were listed beforehand, but the model was then changed after runs on closely related cycles, and a few weren't calculated. In rev-vdW-DF2 it grew the metal in 13 of 15 that did (7 if every adsorbate crowds every other, and 4 in RPBE), though two of those were only a Cu precursor's own decomposition. The count stayed at 13 until more of nitrogen's steps were added, which made it 14, but that came after these results had been seen, so the gain is no test. It grew the metal in just 2 of 12 more that had been set aside as poorer tests. It grew a conducting nitride in 2 of 10 that did, and only from 450 °C. Of 28 that gave an oxide, another nitride or nothing, it wrongly grew the conductor in 11 (4 with that crowding), and nothing in 14. With O₂ or O₃ as the only co-reactant, all 12 processes of Co, Cu, Ni and W really gave oxides, but it gave the metal in 7. It was off by a mean 122 K (23% of the absolute temperature; +89 K with its sign) in 11 lowest reported temperatures of growth, most of all on the nitrides, against 79 K for guessing their median. In 11 temperatures of decomposition, many only bounds and none on Cu or Ni, it was off by 264 K (51%; +264 K), or 135 K (26%; +84 K) with graphite, against 66 K. Those figures count as 650 °C the 2 that didn't grow below that, and the 7 that didn't decompose (1 with graphite)."], "members": [{"member": "Pt(CH2CHCH2)2", "note": "With shared crowding, 848 K. Any metal from the precursor by itself grows at this compound face's rates, though it would soon cover the face, so such growth may be false. The precursor's carbon has no sink in the model's main runs, so any that stays shuts the face, and limits the growth by assumption. A lack of deposition by the precursor alone, or a window's upper end, is therefore no sign that it's stable. In the other limit, if its carbon can also become graphite with no barrier, which may be too easy, the precursor alone first goes on depositing at 450 °C in rev-vdW-DF2. Only bare C atoms and chains become graphite, so any other fragments can jam the face, and delay that by over 100 K.", "rev-vdW-DF2": 723.0, "RPBE": 773.0}, {"member": "Pt(CH3)2(CO)2", "note": "Any metal from the precursor by itself grows at this compound face's rates, though it would soon cover the face, so such growth may be false. The precursor's carbon has no sink in the model's main runs, so any that stays shuts the face, and limits the growth by assumption. A lack of deposition by the precursor alone, or a window's upper end, is therefore no sign that it's stable. In the other limit, if its carbon can also become graphite with no barrier, which may be too easy, the precursor alone first goes on depositing at 275 °C in rev-vdW-DF2. Only bare C atoms and chains become graphite, so any other fragments can jam the face, and delay that by over 100 K.", "rev-vdW-DF2": 548.0, "r²SCAN+rVV10": 548.0, "optB88-vdW": 548.0, "RPBE": 623.0}, {"member": "Pt(CH3)2(cod)", "note": "No temperature can be given in rev-vdW-DF2 and r²SCAN+rVV10. Any metal from the precursor by itself grows at this compound face's rates, though it would soon cover the face, so such growth may be false. The precursor's carbon has no sink in the model's main runs, so any that stays shuts the face, and limits the growth by assumption. A lack of deposition by the precursor alone, or a window's upper end, is therefore no sign that it's stable. In the other limit, if its carbon can also become graphite with no barrier, which may be too easy, the precursor alone first goes on depositing at 550 °C in rev-vdW-DF2. Only bare C atoms and chains become graphite, so any other fragments can jam the face, and delay that by over 100 K.", "optB88-vdW": 923.0, "RPBE": 873.0}, {"member": "Pt(CH3)3Cp", "note": "No temperature can be given in rev-vdW-DF2, r²SCAN+rVV10, optB88-vdW and RPBE. The precursor's carbon has no sink in the model's main runs, so any that stays shuts the face, and limits the growth by assumption. A lack of deposition by the precursor alone, or a window's upper end, is therefore no sign that it's stable. In the other limit, if its carbon can also become graphite with no barrier, which may be too easy, the precursor alone first goes on depositing at 650 °C in rev-vdW-DF2. Only bare C atoms and chains become graphite, so any other fragments can jam the face, and delay that by over 100 K."}, {"member": "Pt(MeCp)(CH3)3", "note": "No temperature can be given in rev-vdW-DF2, r²SCAN+rVV10 and RPBE. Any metal from the precursor by itself grows at this compound face's rates, though it would soon cover the face, so such growth may be false. The precursor's carbon has no sink in the model's main runs, so any that stays shuts the face, and limits the growth by assumption. A lack of deposition by the precursor alone, or a window's upper end, is therefore no sign that it's stable. In the other limit, if its carbon can also become graphite with no barrier, which may be too easy, the precursor alone still stops up to 650 °C in rev-vdW-DF2. Other residues, or fragments that don't reach bare C, can still shut the face, so that is no sign of stability either."}, {"member": "Pt(PF3)4", "note": "None up to 923 K in RPBE. With shared crowding, none. Any metal from the precursor by itself grows at this compound face's rates, though it would soon cover the face, so such growth may be false. At 400 to 425 °C in optB88-vdW the deposit rises in step with the precursor's dose, though the precursor alone deposits almost nothing. That run has only the shared steps, and may crowd the precursor's own O, N or Si differently, so either result may be false.", "rev-vdW-DF2": 523.0, "r²SCAN+rVV10": 598.0, "optB88-vdW": 498.0}, {"member": "Pt(acac)2", "note": "No temperature can be given in rev-vdW-DF2, r²SCAN+rVV10, optB88-vdW and RPBE. The precursor's carbon has no sink in the model's main runs, so any that stays shuts the face, and limits the growth by assumption. A lack of deposition by the precursor alone, or a window's upper end, is therefore no sign that it's stable. In the other limit, if its carbon can also become graphite with no barrier, which may be too easy, the precursor alone still stops up to 650 °C in rev-vdW-DF2. Other residues, or fragments that don't reach bare C, can still shut the face, so that is no sign of stability either. Near or below the simulated amounts of O*, DFT's layers rebuild the face or react, so their saturation is unsure, and a real face may go on reacting."}, {"member": "PtCl2(CO)2", "note": "Any metal from the precursor by itself grows at this compound face's rates, though it would soon cover the face, so such growth may be false. The precursor's carbon has no sink in the model's main runs, so any that stays shuts the face, and limits the growth by assumption. A lack of deposition by the precursor alone, or a window's upper end, is therefore no sign that it's stable. In the other limit, if its carbon can also become graphite with no barrier, which may be too easy, the precursor alone first goes on depositing at 450 °C in rev-vdW-DF2. Only bare C atoms and chains become graphite, so any other fragments can jam the face, and delay that by over 100 K. Near or below the simulated amounts of Pt*, DFT's layers rebuild the face or react, so their saturation is unsure, and a real face may go on reacting.", "rev-vdW-DF2": 723.0, "r²SCAN+rVV10": 798.0, "optB88-vdW": 723.0, "RPBE": 773.0}, {"member": "PtF6", "note": "None up to 923 K in rev-vdW-DF2, r²SCAN+rVV10, optB88-vdW and RPBE. That rate is an upper bound, and the pressure can be several powers of ten off, so any etching, onset or end of growth there is unsure. Near or below the simulated amounts of Pt* and F*, DFT's layers rebuild the face or react, so their saturation is unsure, and a real face may go on reacting."}]}, {"quantity": "the lowest temperature at which one dose of the precursor by itself leaves a C atom a nm² in broken ligands, in K", "methods_and_checks": ["Our own mean-field simulations of thermal ALD on one face of the film, every 25 °C from 50 to 650 °C, with rate constants from plane-wave DFT: rev-vdW-DF2's structures and vibrations, and each functional's single points. Doses are 10 Pa of the precursor for 2 s and 100 Pa of each co-reactant for 10 s. optB88-vdW is close kin to rev-vdW-DF2, and RPBE has no dispersion, which can give a molecule a false barrier to landing. The model has only the film's own surface and buries free carbon only where a quantity says so, so it can miss the decomposition that ends a real window. It assumes that by-products never return, so that an uphill cycle can run, that a dose of Si or B limits itself, and that just one layer of a compound film can react in a cycle, and mixes freely. It also assumes that H and a co-reactant's own species don't crowd the precursor's, though in DFT's layers they do. Many windows rest on that, so a note gives rev-vdW-DF2's value with shared crowding where it differs. Each cycle has its own list of steps, whose choice can change a carbon-bearing precursor's growth hundreds of times, and decide whether there is any. A full layer can jam, since a step's products need their whole size in it, which can give a false lack of growth. Growth can be very sensitive to those sizes: making one residue 7% smaller cut one cycle's a hundredfold, and giving fragments that differ only in H their own sizes, in place of one, moved some onsets by over 200 K, in several functionals alike. Growth counts as the film's where it's near its composition, the precursor doesn't go on depositing with its residues, and no one foreign solid stays favoured, with over one atom a nm² of its foreign elements on the face, through all the doses (in unlimited growth, the precursor's) of the last cycle, or of most of the last ones where they swing. One usually is after some dose, so a real film may be impure. Growth doesn't count as self-limited where a longer dose of the precursor, or of a co-reactant with Al or Zn, was found to raise the deposit steeply, to several layers. All four functionals put every checked deposition from a halide, a carbonyl or RuO4 too far uphill, by about half of its enthalpy's mean size, so a lack of growth, or etching, may be false even where they agree. This model missed our pass mark against published processes (70% of each outcome right, and temperatures within 50 K, better than guessing their median and 75% in order). So did an earlier version, whose cases guided its changes. It ran at its own doses, on flat faces, and is fitted to no case, but wasn't built blind to any. Growth counted, self-limited or not, at any temperature that the paper tried, unless one foreign solid stayed favoured. The figures are rev-vdW-DF2's. Its new cases are too few for a pass. Of 6 processes that grew the metal, it grew it in 3, but all of those are just old cases with one more dose. In 6 that grew an oxide or a nitride, it grew no metal, but nothing else either. For 7 precursors, its temperatures of decomposition were a mean 219 K from the published ones (42% of the absolute temperature; +162 K with its sign), or 120 K (23%; +40 K) if their carbon can become graphite, against 85 K for guessing their median. Many of the published ones are only upper bounds, and one is disputed. On the old cases, which are no test of the changes, it grew the metal in 19 of the 24 that did (RPBE in 4, and rev-vdW-DF2 in 2 if every adsorbate crowds every other), and wrongly in 3 of the 11 that didn't. It was off by 78 K (16%; +58 K) in 18 lowest reported temperatures of growth, against 47 K for guessing, and by 267 K (50%; +255 K) in 8 of decomposition, or 126 K (24%; +37 K) with graphite, against 86 K. Temperatures outside 50 to 650 °C count as those ends, and without graphite 9 of the 15 precursors didn't decompose below 650 °C. Most of the processes that grew the metal burn the ligands of Ru, Rh or Ir, and none confirms the model's growth from a chloride, or of a silicide or an aluminide. The model also missed our pass mark on published processes for Co, Cu, Ni, Pt, W and four nitrides, with no silicide or aluminide among them. They were listed beforehand, but the model was then changed after runs on closely related cycles, and a few weren't calculated. In rev-vdW-DF2 it grew the metal in 13 of 15 that did (7 if every adsorbate crowds every other, and 4 in RPBE), though two of those were only a Cu precursor's own decomposition. The count stayed at 13 until more of nitrogen's steps were added, which made it 14, but that came after these results had been seen, so the gain is no test. It grew the metal in just 2 of 12 more that had been set aside as poorer tests. It grew a conducting nitride in 2 of 10 that did, and only from 450 °C. Of 28 that gave an oxide, another nitride or nothing, it wrongly grew the conductor in 11 (4 with that crowding), and nothing in 14. With O₂ or O₃ as the only co-reactant, all 12 processes of Co, Cu, Ni and W really gave oxides, but it gave the metal in 7. It was off by a mean 122 K (23% of the absolute temperature; +89 K with its sign) in 11 lowest reported temperatures of growth, most of all on the nitrides, against 79 K for guessing their median. In 11 temperatures of decomposition, many only bounds and none on Cu or Ni, it was off by 264 K (51%; +264 K), or 135 K (26%; +84 K) with graphite, against 66 K. Those figures count as 650 °C the 2 that didn't grow below that, and the 7 that didn't decompose (1 with graphite)."], "members": [{"member": "Pt(CH2CHCH2)2", "note": "Perhaps lower in rev-vdW-DF2, r²SCAN+rVV10, optB88-vdW and RPBE. With shared crowding, 373 K. Any metal from the precursor by itself grows at this compound face's rates, though it would soon cover the face, so such growth may be false. The precursor's carbon has no sink in the model's main runs, so any that stays shuts the face, and limits the growth by assumption. A lack of deposition by the precursor alone, or a window's upper end, is therefore no sign that it's stable. In the other limit, if its carbon can also become graphite with no barrier, which may be too easy, the precursor alone first goes on depositing at 450 °C in rev-vdW-DF2. Only bare C atoms and chains become graphite, so any other fragments can jam the face, and delay that by over 100 K.", "rev-vdW-DF2": 323.0, "r²SCAN+rVV10": 323.0, "optB88-vdW": 323.0, "RPBE": 323.0}, {"member": "Pt(CH3)2(CO)2", "note": "None up to 923 K in rev-vdW-DF2, r²SCAN+rVV10, optB88-vdW and RPBE. Any metal from the precursor by itself grows at this compound face's rates, though it would soon cover the face, so such growth may be false. The precursor's carbon has no sink in the model's main runs, so any that stays shuts the face, and limits the growth by assumption. A lack of deposition by the precursor alone, or a window's upper end, is therefore no sign that it's stable. In the other limit, if its carbon can also become graphite with no barrier, which may be too easy, the precursor alone first goes on depositing at 275 °C in rev-vdW-DF2. Only bare C atoms and chains become graphite, so any other fragments can jam the face, and delay that by over 100 K."}, {"member": "Pt(CH3)2(cod)", "note": "Any metal from the precursor by itself grows at this compound face's rates, though it would soon cover the face, so such growth may be false. The precursor's carbon has no sink in the model's main runs, so any that stays shuts the face, and limits the growth by assumption. A lack of deposition by the precursor alone, or a window's upper end, is therefore no sign that it's stable. In the other limit, if its carbon can also become graphite with no barrier, which may be too easy, the precursor alone first goes on depositing at 550 °C in rev-vdW-DF2. Only bare C atoms and chains become graphite, so any other fragments can jam the face, and delay that by over 100 K.", "rev-vdW-DF2": 348.0, "r²SCAN+rVV10": 398.0, "optB88-vdW": 348.0, "RPBE": 548.0}, {"member": "Pt(CH3)3Cp", "note": "None up to 923 K in RPBE. Perhaps lower in optB88-vdW. With shared crowding, 448 K. The precursor's carbon has no sink in the model's main runs, so any that stays shuts the face, and limits the growth by assumption. A lack of deposition by the precursor alone, or a window's upper end, is therefore no sign that it's stable. In the other limit, if its carbon can also become graphite with no barrier, which may be too easy, the precursor alone first goes on depositing at 650 °C in rev-vdW-DF2. Only bare C atoms and chains become graphite, so any other fragments can jam the face, and delay that by over 100 K.", "rev-vdW-DF2": 398.0, "r²SCAN+rVV10": 348.0, "optB88-vdW": 323.0}, {"member": "Pt(MeCp)(CH3)3", "note": "None up to 923 K in RPBE. Perhaps lower in rev-vdW-DF2, r²SCAN+rVV10 and optB88-vdW. With shared crowding, 348 K. Any metal from the precursor by itself grows at this compound face's rates, though it would soon cover the face, so such growth may be false. The precursor's carbon has no sink in the model's main runs, so any that stays shuts the face, and limits the growth by assumption. A lack of deposition by the precursor alone, or a window's upper end, is therefore no sign that it's stable. In the other limit, if its carbon can also become graphite with no barrier, which may be too easy, the precursor alone still stops up to 650 °C in rev-vdW-DF2. Other residues, or fragments that don't reach bare C, can still shut the face, so that is no sign of stability either.", "rev-vdW-DF2": 323.0, "r²SCAN+rVV10": 323.0, "optB88-vdW": 323.0}, {"member": "Pt(acac)2", "note": "None up to 923 K in RPBE. Perhaps lower in rev-vdW-DF2, r²SCAN+rVV10 and optB88-vdW. The precursor's carbon has no sink in the model's main runs, so any that stays shuts the face, and limits the growth by assumption. A lack of deposition by the precursor alone, or a window's upper end, is therefore no sign that it's stable. In the other limit, if its carbon can also become graphite with no barrier, which may be too easy, the precursor alone still stops up to 650 °C in rev-vdW-DF2. Other residues, or fragments that don't reach bare C, can still shut the face, so that is no sign of stability either. Near or below the simulated amounts of O*, DFT's layers rebuild the face or react, so their saturation is unsure, and a real face may go on reacting.", "rev-vdW-DF2": 323.0, "r²SCAN+rVV10": 323.0, "optB88-vdW": 323.0}, {"member": "PtCl2(CO)2", "note": "None up to 923 K in rev-vdW-DF2, r²SCAN+rVV10, optB88-vdW and RPBE. Any metal from the precursor by itself grows at this compound face's rates, though it would soon cover the face, so such growth may be false. The precursor's carbon has no sink in the model's main runs, so any that stays shuts the face, and limits the growth by assumption. A lack of deposition by the precursor alone, or a window's upper end, is therefore no sign that it's stable. In the other limit, if its carbon can also become graphite with no barrier, which may be too easy, the precursor alone first goes on depositing at 450 °C in rev-vdW-DF2. Only bare C atoms and chains become graphite, so any other fragments can jam the face, and delay that by over 100 K. Near or below the simulated amounts of Pt*, DFT's layers rebuild the face or react, so their saturation is unsure, and a real face may go on reacting."}], "agreement": {"margin": 25.0, "all methods but RPBE": {"on_each_member's_sign": {"agree": 5, "disagree": 0}, "on_each_pair's_order": {"agree": 0, "disagree": 1, "too_close_to_tell": 9}}, "all methods": {"on_each_member's_sign": {"agree": 5, "disagree": 0}, "on_each_pair's_order": {"agree": 0, "disagree": 1, "too_close_to_tell": 9}}, "r²SCAN+rVV10 against rev-vdW-DF2": {"on_each_member's_sign": {"agree": 5, "disagree": 0}, "on_each_pair's_order": {"agree": 0, "disagree": 1, "too_close_to_tell": 9}, "mean_difference": 0.0, "mean_absolute_difference_as_percent_of_the_mean_size": 5.8, "mean_absolute_difference_in_changes_between_members_as_percent_of_their_mean_size": 114.3}, "optB88-vdW against rev-vdW-DF2": {"on_each_member's_sign": {"agree": 5, "disagree": 0}, "on_each_pair's_order": {"agree": 0, "disagree": 0, "too_close_to_tell": 10}, "mean_difference": -15.0, "mean_absolute_difference_as_percent_of_the_mean_size": 4.4, "mean_absolute_difference_in_changes_between_members_as_percent_of_their_mean_size": 85.7}, "RPBE against rev-vdW-DF2": {"on_each_member's_sign": {"agree": 2, "disagree": 0}, "on_each_pair's_order": {"agree": 0, "disagree": 0, "too_close_to_tell": 1}, "mean_difference": 100.0, "mean_absolute_difference_as_percent_of_the_mean_size": 29.8, "mean_absolute_difference_in_changes_between_members_as_percent_of_their_mean_size": null}}}, {"quantity": "the lowest temperature at which the precursor by itself goes on depositing if its carbon can also become graphite with no barrier, in K", "methods_and_checks": ["Our own mean-field simulations of thermal ALD on one face of the film, every 25 °C from 50 to 650 °C, with rate constants from plane-wave DFT: rev-vdW-DF2's structures and vibrations, and each functional's single points. Doses are 10 Pa of the precursor for 2 s and 100 Pa of each co-reactant for 10 s. optB88-vdW is close kin to rev-vdW-DF2, and RPBE has no dispersion, which can give a molecule a false barrier to landing. The model has only the film's own surface and buries free carbon only where a quantity says so, so it can miss the decomposition that ends a real window. It assumes that by-products never return, so that an uphill cycle can run, that a dose of Si or B limits itself, and that just one layer of a compound film can react in a cycle, and mixes freely. It also assumes that H and a co-reactant's own species don't crowd the precursor's, though in DFT's layers they do. Many windows rest on that, so a note gives rev-vdW-DF2's value with shared crowding where it differs. Each cycle has its own list of steps, whose choice can change a carbon-bearing precursor's growth hundreds of times, and decide whether there is any. A full layer can jam, since a step's products need their whole size in it, which can give a false lack of growth. Growth can be very sensitive to those sizes: making one residue 7% smaller cut one cycle's a hundredfold, and giving fragments that differ only in H their own sizes, in place of one, moved some onsets by over 200 K, in several functionals alike. Growth counts as the film's where it's near its composition, the precursor doesn't go on depositing with its residues, and no one foreign solid stays favoured, with over one atom a nm² of its foreign elements on the face, through all the doses (in unlimited growth, the precursor's) of the last cycle, or of most of the last ones where they swing. One usually is after some dose, so a real film may be impure. Growth doesn't count as self-limited where a longer dose of the precursor, or of a co-reactant with Al or Zn, was found to raise the deposit steeply, to several layers. All four functionals put every checked deposition from a halide, a carbonyl or RuO4 too far uphill, by about half of its enthalpy's mean size, so a lack of growth, or etching, may be false even where they agree. This model missed our pass mark against published processes (70% of each outcome right, and temperatures within 50 K, better than guessing their median and 75% in order). So did an earlier version, whose cases guided its changes. It ran at its own doses, on flat faces, and is fitted to no case, but wasn't built blind to any. Growth counted, self-limited or not, at any temperature that the paper tried, unless one foreign solid stayed favoured. The figures are rev-vdW-DF2's. Its new cases are too few for a pass. Of 6 processes that grew the metal, it grew it in 3, but all of those are just old cases with one more dose. In 6 that grew an oxide or a nitride, it grew no metal, but nothing else either. For 7 precursors, its temperatures of decomposition were a mean 219 K from the published ones (42% of the absolute temperature; +162 K with its sign), or 120 K (23%; +40 K) if their carbon can become graphite, against 85 K for guessing their median. Many of the published ones are only upper bounds, and one is disputed. On the old cases, which are no test of the changes, it grew the metal in 19 of the 24 that did (RPBE in 4, and rev-vdW-DF2 in 2 if every adsorbate crowds every other), and wrongly in 3 of the 11 that didn't. It was off by 78 K (16%; +58 K) in 18 lowest reported temperatures of growth, against 47 K for guessing, and by 267 K (50%; +255 K) in 8 of decomposition, or 126 K (24%; +37 K) with graphite, against 86 K. Temperatures outside 50 to 650 °C count as those ends, and without graphite 9 of the 15 precursors didn't decompose below 650 °C. Most of the processes that grew the metal burn the ligands of Ru, Rh or Ir, and none confirms the model's growth from a chloride, or of a silicide or an aluminide. The model also missed our pass mark on published processes for Co, Cu, Ni, Pt, W and four nitrides, with no silicide or aluminide among them. They were listed beforehand, but the model was then changed after runs on closely related cycles, and a few weren't calculated. In rev-vdW-DF2 it grew the metal in 13 of 15 that did (7 if every adsorbate crowds every other, and 4 in RPBE), though two of those were only a Cu precursor's own decomposition. The count stayed at 13 until more of nitrogen's steps were added, which made it 14, but that came after these results had been seen, so the gain is no test. It grew the metal in just 2 of 12 more that had been set aside as poorer tests. It grew a conducting nitride in 2 of 10 that did, and only from 450 °C. Of 28 that gave an oxide, another nitride or nothing, it wrongly grew the conductor in 11 (4 with that crowding), and nothing in 14. With O₂ or O₃ as the only co-reactant, all 12 processes of Co, Cu, Ni and W really gave oxides, but it gave the metal in 7. It was off by a mean 122 K (23% of the absolute temperature; +89 K with its sign) in 11 lowest reported temperatures of growth, most of all on the nitrides, against 79 K for guessing their median. In 11 temperatures of decomposition, many only bounds and none on Cu or Ni, it was off by 264 K (51%; +264 K), or 135 K (26%; +84 K) with graphite, against 66 K. Those figures count as 650 °C the 2 that didn't grow below that, and the 7 that didn't decompose (1 with graphite)."], "members": [{"member": "Pt(CH2CHCH2)2", "note": "With shared crowding, 823 K. Any metal from the precursor by itself grows at this compound face's rates, though it would soon cover the face, so such growth may be false. The precursor's carbon has no sink in the model's main runs, so any that stays shuts the face, and limits the growth by assumption. A lack of deposition by the precursor alone, or a window's upper end, is therefore no sign that it's stable. In the other limit, if its carbon can also become graphite with no barrier, which may be too easy, the precursor alone first goes on depositing at 450 °C in rev-vdW-DF2. Only bare C atoms and chains become graphite, so any other fragments can jam the face, and delay that by over 100 K.", "rev-vdW-DF2": 723.0, "RPBE": 773.0}, {"member": "Pt(CH3)2(CO)2", "note": "Any metal from the precursor by itself grows at this compound face's rates, though it would soon cover the face, so such growth may be false. The precursor's carbon has no sink in the model's main runs, so any that stays shuts the face, and limits the growth by assumption. A lack of deposition by the precursor alone, or a window's upper end, is therefore no sign that it's stable. In the other limit, if its carbon can also become graphite with no barrier, which may be too easy, the precursor alone first goes on depositing at 275 °C in rev-vdW-DF2. Only bare C atoms and chains become graphite, so any other fragments can jam the face, and delay that by over 100 K.", "rev-vdW-DF2": 548.0, "r²SCAN+rVV10": 548.0, "optB88-vdW": 548.0, "RPBE": 623.0}, {"member": "Pt(CH3)2(cod)", "note": "With shared crowding, 923 K. Any metal from the precursor by itself grows at this compound face's rates, though it would soon cover the face, so such growth may be false. The precursor's carbon has no sink in the model's main runs, so any that stays shuts the face, and limits the growth by assumption. A lack of deposition by the precursor alone, or a window's upper end, is therefore no sign that it's stable. In the other limit, if its carbon can also become graphite with no barrier, which may be too easy, the precursor alone first goes on depositing at 550 °C in rev-vdW-DF2. Only bare C atoms and chains become graphite, so any other fragments can jam the face, and delay that by over 100 K.", "rev-vdW-DF2": 823.0, "r²SCAN+rVV10": 848.0, "optB88-vdW": 823.0, "RPBE": 873.0}, {"member": "Pt(CH3)3Cp", "note": "No temperature can be given in r²SCAN+rVV10 and RPBE. With shared crowding, none. The precursor's carbon has no sink in the model's main runs, so any that stays shuts the face, and limits the growth by assumption. A lack of deposition by the precursor alone, or a window's upper end, is therefore no sign that it's stable. In the other limit, if its carbon can also become graphite with no barrier, which may be too easy, the precursor alone first goes on depositing at 650 °C in rev-vdW-DF2. Only bare C atoms and chains become graphite, so any other fragments can jam the face, and delay that by over 100 K.", "rev-vdW-DF2": 923.0, "optB88-vdW": 923.0}, {"member": "Pt(MeCp)(CH3)3", "note": "No temperature can be given in rev-vdW-DF2, r²SCAN+rVV10 and RPBE. Any metal from the precursor by itself grows at this compound face's rates, though it would soon cover the face, so such growth may be false. The precursor's carbon has no sink in the model's main runs, so any that stays shuts the face, and limits the growth by assumption. A lack of deposition by the precursor alone, or a window's upper end, is therefore no sign that it's stable. In the other limit, if its carbon can also become graphite with no barrier, which may be too easy, the precursor alone still stops up to 650 °C in rev-vdW-DF2. Other residues, or fragments that don't reach bare C, can still shut the face, so that is no sign of stability either."}, {"member": "Pt(acac)2", "note": "No temperature can be given in rev-vdW-DF2, r²SCAN+rVV10, optB88-vdW and RPBE. The precursor's carbon has no sink in the model's main runs, so any that stays shuts the face, and limits the growth by assumption. A lack of deposition by the precursor alone, or a window's upper end, is therefore no sign that it's stable. In the other limit, if its carbon can also become graphite with no barrier, which may be too easy, the precursor alone still stops up to 650 °C in rev-vdW-DF2. Other residues, or fragments that don't reach bare C, can still shut the face, so that is no sign of stability either. Near or below the simulated amounts of O*, DFT's layers rebuild the face or react, so their saturation is unsure, and a real face may go on reacting."}, {"member": "PtCl2(CO)2", "note": "Any metal from the precursor by itself grows at this compound face's rates, though it would soon cover the face, so such growth may be false. The precursor's carbon has no sink in the model's main runs, so any that stays shuts the face, and limits the growth by assumption. A lack of deposition by the precursor alone, or a window's upper end, is therefore no sign that it's stable. In the other limit, if its carbon can also become graphite with no barrier, which may be too easy, the precursor alone first goes on depositing at 450 °C in rev-vdW-DF2. Only bare C atoms and chains become graphite, so any other fragments can jam the face, and delay that by over 100 K. Near or below the simulated amounts of Pt*, DFT's layers rebuild the face or react, so their saturation is unsure, and a real face may go on reacting.", "rev-vdW-DF2": 723.0, "r²SCAN+rVV10": 798.0, "optB88-vdW": 723.0, "RPBE": 773.0}]}, {"quantity": "the width of the film's window of self-limited growth up to 400 °C, in K (25 for each temperature in it)", "methods_and_checks": ["Our own mean-field simulations of thermal ALD on one face of the film, every 25 °C from 50 to 650 °C, with rate constants from plane-wave DFT: rev-vdW-DF2's structures and vibrations, and each functional's single points. Doses are 10 Pa of the precursor for 2 s and 100 Pa of each co-reactant for 10 s. optB88-vdW is close kin to rev-vdW-DF2, and RPBE has no dispersion, which can give a molecule a false barrier to landing. The model has only the film's own surface and buries free carbon only where a quantity says so, so it can miss the decomposition that ends a real window. It assumes that by-products never return, so that an uphill cycle can run, that a dose of Si or B limits itself, and that just one layer of a compound film can react in a cycle, and mixes freely. It also assumes that H and a co-reactant's own species don't crowd the precursor's, though in DFT's layers they do. Many windows rest on that, so a note gives rev-vdW-DF2's value with shared crowding where it differs. Each cycle has its own list of steps, whose choice can change a carbon-bearing precursor's growth hundreds of times, and decide whether there is any. A full layer can jam, since a step's products need their whole size in it, which can give a false lack of growth. Growth can be very sensitive to those sizes: making one residue 7% smaller cut one cycle's a hundredfold, and giving fragments that differ only in H their own sizes, in place of one, moved some onsets by over 200 K, in several functionals alike. Growth counts as the film's where it's near its composition, the precursor doesn't go on depositing with its residues, and no one foreign solid stays favoured, with over one atom a nm² of its foreign elements on the face, through all the doses (in unlimited growth, the precursor's) of the last cycle, or of most of the last ones where they swing. One usually is after some dose, so a real film may be impure. Growth doesn't count as self-limited where a longer dose of the precursor, or of a co-reactant with Al or Zn, was found to raise the deposit steeply, to several layers. All four functionals put every checked deposition from a halide, a carbonyl or RuO4 too far uphill, by about half of its enthalpy's mean size, so a lack of growth, or etching, may be false even where they agree. This model missed our pass mark against published processes (70% of each outcome right, and temperatures within 50 K, better than guessing their median and 75% in order). So did an earlier version, whose cases guided its changes. It ran at its own doses, on flat faces, and is fitted to no case, but wasn't built blind to any. Growth counted, self-limited or not, at any temperature that the paper tried, unless one foreign solid stayed favoured. The figures are rev-vdW-DF2's. Its new cases are too few for a pass. Of 6 processes that grew the metal, it grew it in 3, but all of those are just old cases with one more dose. In 6 that grew an oxide or a nitride, it grew no metal, but nothing else either. For 7 precursors, its temperatures of decomposition were a mean 219 K from the published ones (42% of the absolute temperature; +162 K with its sign), or 120 K (23%; +40 K) if their carbon can become graphite, against 85 K for guessing their median. Many of the published ones are only upper bounds, and one is disputed. On the old cases, which are no test of the changes, it grew the metal in 19 of the 24 that did (RPBE in 4, and rev-vdW-DF2 in 2 if every adsorbate crowds every other), and wrongly in 3 of the 11 that didn't. It was off by 78 K (16%; +58 K) in 18 lowest reported temperatures of growth, against 47 K for guessing, and by 267 K (50%; +255 K) in 8 of decomposition, or 126 K (24%; +37 K) with graphite, against 86 K. Temperatures outside 50 to 650 °C count as those ends, and without graphite 9 of the 15 precursors didn't decompose below 650 °C. Most of the processes that grew the metal burn the ligands of Ru, Rh or Ir, and none confirms the model's growth from a chloride, or of a silicide or an aluminide. The model also missed our pass mark on published processes for Co, Cu, Ni, Pt, W and four nitrides, with no silicide or aluminide among them. They were listed beforehand, but the model was then changed after runs on closely related cycles, and a few weren't calculated. In rev-vdW-DF2 it grew the metal in 13 of 15 that did (7 if every adsorbate crowds every other, and 4 in RPBE), though two of those were only a Cu precursor's own decomposition. The count stayed at 13 until more of nitrogen's steps were added, which made it 14, but that came after these results had been seen, so the gain is no test. It grew the metal in just 2 of 12 more that had been set aside as poorer tests. It grew a conducting nitride in 2 of 10 that did, and only from 450 °C. Of 28 that gave an oxide, another nitride or nothing, it wrongly grew the conductor in 11 (4 with that crowding), and nothing in 14. With O₂ or O₃ as the only co-reactant, all 12 processes of Co, Cu, Ni and W really gave oxides, but it gave the metal in 7. It was off by a mean 122 K (23% of the absolute temperature; +89 K with its sign) in 11 lowest reported temperatures of growth, most of all on the nitrides, against 79 K for guessing their median. In 11 temperatures of decomposition, many only bounds and none on Cu or Ni, it was off by 264 K (51%; +264 K), or 135 K (26%; +84 K) with graphite, against 66 K. Those figures count as 650 °C the 2 that didn't grow below that, and the 7 that didn't decompose (1 with graphite)."], "members": [{"member": "Pt(CH2CHCH2)2", "note": "Any metal from the precursor by itself grows at this compound face's rates, though it would soon cover the face, so such growth may be false. The precursor's carbon has no sink in the model's main runs, so any that stays shuts the face, and limits the growth by assumption. A lack of deposition by the precursor alone, or a window's upper end, is therefore no sign that it's stable. In the other limit, if its carbon can also become graphite with no barrier, which may be too easy, the precursor alone first goes on depositing at 450 °C in rev-vdW-DF2. Only bare C atoms and chains become graphite, so any other fragments can jam the face, and delay that by over 100 K. At 150 °C in r²SCAN+rVV10 the cycles don't settle, but swing, and their mean is given. Such swings need the model's uniform layer, and may not be real. Near or below the simulated amounts of Si*, DFT's layers rebuild the face or react, so their saturation is unsure, and a real face may go on reacting.", "optB88-vdW": 100.0, "RPBE": 0.0}, {"member": "Pt(CH3)2(CO)2", "note": "Any metal from the precursor by itself grows at this compound face's rates, though it would soon cover the face, so such growth may be false. The precursor's carbon has no sink in the model's main runs, so any that stays shuts the face, and limits the growth by assumption. A lack of deposition by the precursor alone, or a window's upper end, is therefore no sign that it's stable. In the other limit, if its carbon can also become graphite with no barrier, which may be too easy, the precursor alone first goes on depositing at 275 °C in rev-vdW-DF2. Only bare C atoms and chains become graphite, so any other fragments can jam the face, and delay that by over 100 K. Near or below the simulated amounts of Si*, DFT's layers rebuild the face or react, so their saturation is unsure, and a real face may go on reacting.", "rev-vdW-DF2": 0.0, "r²SCAN+rVV10": 0.0, "optB88-vdW": 0.0, "RPBE": 0.0}, {"member": "Pt(CH3)2(cod)", "note": "Any metal from the precursor by itself grows at this compound face's rates, though it would soon cover the face, so such growth may be false. The precursor's carbon has no sink in the model's main runs, so any that stays shuts the face, and limits the growth by assumption. A lack of deposition by the precursor alone, or a window's upper end, is therefore no sign that it's stable. In the other limit, if its carbon can also become graphite with no barrier, which may be too easy, the precursor alone first goes on depositing at 550 °C in rev-vdW-DF2. Only bare C atoms and chains become graphite, so any other fragments can jam the face, and delay that by over 100 K. Near or below the simulated amounts of Si*, DFT's layers rebuild the face or react, so their saturation is unsure, and a real face may go on reacting.", "rev-vdW-DF2": 0.0, "r²SCAN+rVV10": 0.0, "optB88-vdW": 0.0, "RPBE": 0.0}, {"member": "Pt(CH3)3Cp", "note": "The precursor's carbon has no sink in the model's main runs, so any that stays shuts the face, and limits the growth by assumption. A lack of deposition by the precursor alone, or a window's upper end, is therefore no sign that it's stable. In the other limit, if its carbon can also become graphite with no barrier, which may be too easy, the precursor alone first goes on depositing at 650 °C in rev-vdW-DF2. Only bare C atoms and chains become graphite, so any other fragments can jam the face, and delay that by over 100 K. Near or below the simulated amounts of Si*, DFT's layers rebuild the face or react, so their saturation is unsure, and a real face may go on reacting.", "rev-vdW-DF2": 0.0, "r²SCAN+rVV10": 0.0, "optB88-vdW": 0.0, "RPBE": 0.0}, {"member": "Pt(MeCp)(CH3)3", "note": "Any metal from the precursor by itself grows at this compound face's rates, though it would soon cover the face, so such growth may be false. The precursor's carbon has no sink in the model's main runs, so any that stays shuts the face, and limits the growth by assumption. A lack of deposition by the precursor alone, or a window's upper end, is therefore no sign that it's stable. In the other limit, if its carbon can also become graphite with no barrier, which may be too easy, the precursor alone still stops up to 650 °C in rev-vdW-DF2. Other residues, or fragments that don't reach bare C, can still shut the face, so that is no sign of stability either. Near or below the simulated amounts of Si*, DFT's layers rebuild the face or react, so their saturation is unsure, and a real face may go on reacting.", "rev-vdW-DF2": 0.0, "r²SCAN+rVV10": 0.0, "optB88-vdW": 0.0, "RPBE": 0.0}, {"member": "Pt(PF3)4", "note": "Any metal from the precursor by itself grows at this compound face's rates, though it would soon cover the face, so such growth may be false. At 400 to 425 °C in optB88-vdW the deposit rises in step with the precursor's dose, though the precursor alone deposits almost nothing. That run has only the shared steps, and may crowd the precursor's own O, N or Si differently, so either result may be false. At 425 °C in rev-vdW-DF2 the cycles don't settle, but swing, and their mean is given. Such swings need the model's uniform layer, and may not be real. Near or below the simulated amounts of Si*, DFT's layers rebuild the face or react, so their saturation is unsure, and a real face may go on reacting.", "rev-vdW-DF2": 0.0, "r²SCAN+rVV10": 0.0, "optB88-vdW": 0.0, "RPBE": 0.0}, {"member": "Pt(acac)2", "note": "The precursor's carbon has no sink in the model's main runs, so any that stays shuts the face, and limits the growth by assumption. A lack of deposition by the precursor alone, or a window's upper end, is therefore no sign that it's stable. In the other limit, if its carbon can also become graphite with no barrier, which may be too easy, the precursor alone still stops up to 650 °C in rev-vdW-DF2. Other residues, or fragments that don't reach bare C, can still shut the face, so that is no sign of stability either. Near or below the simulated amounts of O* and Si*, DFT's layers rebuild the face or react, so their saturation is unsure, and a real face may go on reacting.", "rev-vdW-DF2": 0.0, "r²SCAN+rVV10": 0.0, "optB88-vdW": 0.0, "RPBE": 0.0}, {"member": "PtCl2(CO)2", "note": "With shared crowding, 50 K. Any metal from the precursor by itself grows at this compound face's rates, though it would soon cover the face, so such growth may be false. The precursor's carbon has no sink in the model's main runs, so any that stays shuts the face, and limits the growth by assumption. A lack of deposition by the precursor alone, or a window's upper end, is therefore no sign that it's stable. In the other limit, if its carbon can also become graphite with no barrier, which may be too easy, the precursor alone first goes on depositing at 450 °C in rev-vdW-DF2. Only bare C atoms and chains become graphite, so any other fragments can jam the face, and delay that by over 100 K. In rev-vdW-DF2 at 325 to 400 °C a dose converts or removes nearly all of the main solid in the one layer within reach, so with a deeper reach it might go on. Near or below the simulated amounts of Pt* and Si*, DFT's layers rebuild the face or react, so their saturation is unsure, and a real face may go on reacting.", "optB88-vdW": 100.0, "RPBE": 0.0}, {"member": "PtF6", "note": "With shared crowding, 0 K. At 275 °C rev-vdW-DF2 favours solid SiC after SiH3N(CH3)2, by 0.73 eV an atom. The model keeps such atoms on top, for another dose to remove, so a real film may be less pure, or that solid. At 175 °C in r²SCAN+rVV10 the deposit's ratio of Si to Pt is over an eighth off 1, so some or all of it is another silicide or the metal, though it counts as PtSi. PtF4 or PtF5 leaves as fast as its vapour pressure in the model allows at 50 to 100 °C in rev-vdW-DF2; 150 to 225 °C in r²SCAN+rVV10; 100 to 175 °C in optB88-vdW. That rate is an upper bound, and the pressure can be several powers of ten off, so any etching, onset or end of growth there is unsure. At 175 °C in r²SCAN+rVV10 the cycles don't settle, but swing, and their mean is given. Such swings need the model's uniform layer, and may not be real. Near or below the simulated amounts of Pt*, F* and Si*, DFT's layers rebuild the face or react, so their saturation is unsure, and a real face may go on reacting.", "rev-vdW-DF2": 300.0, "r²SCAN+rVV10": 250.0, "optB88-vdW": 275.0, "RPBE": 0.0}]}]}